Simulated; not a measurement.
{"formula": "Y2MnGe3", "space_group": "Pmm2", "property": "magnetic ground state among collinear orders", "method": {"name": "r²SCAN", "program": "dft", "known_error": "On metals of V to Ni other than oxides and halides in our tests, it told rightly whether a magnet has a net moment or is an antiferromagnet in 82 of 96, made strong magnets' net moments 14% too large on average, and gave moments to 13 of 22 that have no magnetic order. Its competing phases and elements may have used any of our builds. Put on one zero, their energies agreed within 0.13 meV per atom in nine of ten, but about one magnetic run in fifty ended in another state."}, "notes": ["The moments are spins alone, and a site's is that within a sphere whose radius is about 0.4 of its atom's shortest bond.", "A label such as Y2 counts that element's sites, in the structure's order.", "Moments that are too large can reverse the polarisation's sign, as they do in iron.", "In our tests r²SCAN made most magnetic metals' net moments too large, a few by over half. A weak moment can be several times too large, and even a large one may not be real."], "caution": "Some of these results are doubtful; see the notes after them.", "values": {"magnetic_order": "ferromagnetic", "kind_of_order_is_decided_in_this_method": false, "net_moment_μB_per_formula_unit": 3.53, "magnetisation_T": 0.33, "site_moments_μB": {"Y2": -0.07, "Mn": 3.48, "Ge1": -0.03, "Ge2": -0.05}, "spin_polarisation_at_fermi_level_percent": -7, "list_of_orders": [{"order": "parallel spins", "energy_meV_per_magnetic_atom": 0}, {"order": "spins opposed in none of the Mn–Mn pairs at 4.02 Å, none at 4.30 Å and all at 7.25 Å", "energy_meV_per_magnetic_atom": 0.5}, {"order": "spins opposed in none of the Mn–Mn pairs at 4.02 Å, half at 4.30 Å and none at 7.25 Å", "energy_meV_per_magnetic_atom": 36}, {"order": "spins opposed in none of the Mn–Mn pairs at 4.02 Å, all at 4.30 Å and none at 7.25 Å", "energy_meV_per_magnetic_atom": 41}, {"order": "spins opposed in all of the Mn–Mn pairs at 4.02 Å, all at 4.30 Å and none at 7.25 Å", "energy_meV_per_magnetic_atom": 58}]}, "structure": {"cell": {"a": 4.029, "b": 4.289, "c": 7.249}, "sites": [["Y", "1a", 0, 0, 0], ["Y", "1b", 0, 0.5, 0.5107], ["Mn", "1c", 0.5, 0, 0.3345], ["Ge", "1c", 0.5, 0, 0.6664], ["Ge", "1d", 0.5, 0.5, 0.1806], ["Ge", "1d", 0.5, 0.5, 0.8414]], "relaxed_in": "r²SCAN", "starting_structure": "a guess, made by putting other elements into a known structure and scaling its cell"}, "ground_state": {"method": "r²SCAN", "program": "dft", "energy_above_hull_meV_per_atom": 133}, "notes_on_the_results": {"notes": ["By their coarse meshes of k-points, the list's energies can be several meV off.", "The polarisation is averaged over about 0.1 eV, and is negative since it favours the minority spin.", "The magnetic order is undecided, since the lowest states are too close to rank with confidence. One of them has opposed spins and no net moment, and the values are for another.", "This is the lowest state found from nine collinear starts. The list's distances and energies, per Mn, are from rougher runs with fewer k-points, on the structure relaxed from parallel spins. With the two compared states relaxed and with the full k-points, the best other state lies 3.2 meV per Mn higher. The list leaves out further states, from +61 up."]}}